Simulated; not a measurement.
{"formula": "La4Rh2Zn5", "space_group": "P2/m", "property": "plasma frequency and Fermi velocity", "method": {"name": "r²SCAN", "program": "The DFT code and BoltzTraP2 26.3.1", "known_error": "In our tests on 28 metals, its plasma frequencies missed the measured ones by 13% in the median and were mostly too high, most of all in the magnets Fe and FeSn, at 1.7 and 2.6 times the measured."}, "notes": ["BoltzTraP2 interpolated the bands from 1629 irreducible k-points. The sums over the Fermi surface are at 300 K, without spin–orbit coupling. The plasma frequency is Drude's, unscreened. All electrons are taken to have one mean free path λ, which isn't calculated. Correlations that make electrons heavier are left out."], "structure": {"cell": {"a": 7.064, "b": 3.942, "c": 9.321, "beta": 94.37}, "sites": [["La", "2m", 0.2535, 0, 0.5542], ["La", "2m", 0.3275, 0, 0.1412], ["Rh", "2n", 0.4441, 0.5, 0.3431], ["Zn", "1b", 0, 0.5, 0], ["Zn", "2n", 0.0592, 0.5, 0.2967], ["Zn", "2n", 0.2821, 0.5, 0.8404]], "relaxed_in": "r²SCAN", "starting_structure": "a guess, made by putting other elements into a known structure and scaling its cell"}, "values": {"plasma_frequency_eV": 3.29, "rms_fermi_velocity_1e5_m_per_s": 3.65, "resistivity_times_mean_free_path_1e-16_ohm_m2": 17.9, "lowest_plasma_frequency_eV": 2.56, "highest_plasma_frequency_eV": 3.9, "resistivity_times_mean_free_path_along_best_axis_1e-16_ohm_m2": 13.4, "resistivity_times_mean_free_path_along_worst_axis_1e-16_ohm_m2": 26.9}, "ground_state": {"method": "r²SCAN", "program": "dft", "energy_above_hull_meV_per_atom": 108, "magnetic_order": "none"}, "notes_on_the_results": {"notes": ["The plasma frequency is 3.90 eV along b, 3.27 along a and 2.56 normal to the ab plane, with a root mean square of 3.29. On their own k-mesh, these sums have 0.73 states per eV and atom at the Fermi level.", "The resistivity times λ is 13.4 × 10⁻¹⁶ Ω m² along b, 17.8 at 2° from the normal to the bc plane and 26.9 at 2° from c, with a harmonic mean of 17.9."]}, "run_times": {"this_property": ["r²SCAN single point with band energies, 7 runs (11 atoms, 168 k-points): from 10 s (bands at 84 k-points) to 65 s (bands at 1,629 k-points) on 16 vCPUs (AMD EPYC), summing to 3.3 min.", "BoltzTraP2, band interpolation and Boltzmann transport, 4 runs (11 atoms, 8 bands): from 3 s (84 irreducible k-points) to 16 s (1,629 irreducible k-points) on 4 vCPUs (AMD EPYC), summing to 26 s.", "Together these used 55 vCPU-minutes."]}}